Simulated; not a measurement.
{"series": "Adsorption of the monoaminosilanes on hydroxylated rutile SnO₂(110), with 4.7 terminal OH and 4.7 bridging OH per nm²", "what_changes": "the amino group", "about": "These values are gathered from the members' own records, and the series may have further members that aren't given here. A pair of members is compared in the methods that have both. The methods disagree on it if two put it in opposite orders, each by more than any stated margin, and it's otherwise too close to tell if one is within that margin. Signs are counted likewise. A percentage is null where the mean size is within the margin. Agreement between methods doesn't show that they're right.", "quantities": [{"quantity": "adsorption energy, in eV", "methods_and_checks": ["Plane-wave PAW DFT, with one adsorbate in a periodic slab's cell. A learned potential proposed the poses, r²SCAN+rVV10 relaxed the best, and the other functionals took its lowest structure, which they relaxed again on metals and left as it was elsewhere, so another form may be lower in them. Each value is for the lowest structure found in which the adsorbate stays whole, counted from the clean slab and the free adsorbate, and is negative for binding. A member that reacted in every start, or in effect in its lowest structure, is missing. Reactions weren't searched for and no barrier was calculated, so a member with no remark on a lower product may be only metastable too. Members can also differ in their cell, as each one's coverage shows, and unlike surfaces in their slab's thickness and in how fully they're ended."], "members": [{"member": "SiH3(NMe2)", "note": "0.8 per nm²; hydrogen-bonded; its class is unchecked against measurements", "r²SCAN+rVV10": -0.66, "rev-vdW-DF2": -0.55, "RPBE-D3": -0.57, "HSE06-D3": -0.7, "ωB97M-V": -0.66}, {"member": "SiH3(NiPr2)", "note": "0.8 per nm²; hydrogen-bonded; the search also met a lower product of a reaction, at -1.03 eV in r²SCAN+rVV10; that product may have a partly filled band, so its energy may depend more than usual on the coverage; its class is unchecked against measurements; its own record has a doubt", "r²SCAN+rVV10": -0.63, "rev-vdW-DF2": -0.54, "RPBE-D3": -0.55, "HSE06-D3": -0.66, "ωB97M-V": -0.67}, {"member": "SiH3(NSi2H6)", "note": "0.8 per nm²; hydrogen-bonded; the search also met a lower product of a reaction, at -1.71 eV in r²SCAN+rVV10; that product may have a partly filled band, so its energy may depend more than usual on the coverage; its class is unchecked against measurements; its own record has a doubt", "r²SCAN+rVV10": -0.54, "rev-vdW-DF2": -0.44, "RPBE-D3": -0.48, "HSE06-D3": -0.65, "ωB97M-V": -0.6}], "agreement": {"margin": 0.05, "all methods": {"on_each_member's_sign": {"agree": 3, "disagree": 0}, "on_each_pair's_order": {"agree": 0, "disagree": 0, "too_close_to_tell": 3}}, "rev-vdW-DF2 against r²SCAN+rVV10": {"on_each_member's_sign": {"agree": 3, "disagree": 0}, "on_each_pair's_order": {"agree": 2, "disagree": 0, "too_close_to_tell": 1}, "mean_difference": 0.1, "mean_absolute_difference_as_percent_of_the_mean_size": 16.4, "mean_absolute_difference_in_changes_between_members_as_percent_of_their_mean_size": 16.7}, "RPBE-D3 against r²SCAN+rVV10": {"on_each_member's_sign": {"agree": 3, "disagree": 0}, "on_each_pair's_order": {"agree": 2, "disagree": 0, "too_close_to_tell": 1}, "mean_difference": 0.0767, "mean_absolute_difference_as_percent_of_the_mean_size": 12.6, "mean_absolute_difference_in_changes_between_members_as_percent_of_their_mean_size": 25.0}, "HSE06-D3 against r²SCAN+rVV10": {"on_each_member's_sign": {"agree": 3, "disagree": 0}, "on_each_pair's_order": {"agree": 0, "disagree": 0, "too_close_to_tell": 3}, "mean_difference": -0.06, "mean_absolute_difference_as_percent_of_the_mean_size": 9.8, "mean_absolute_difference_in_changes_between_members_as_percent_of_their_mean_size": 66.7}, "ωB97M-V against r²SCAN+rVV10": {"on_each_member's_sign": {"agree": 3, "disagree": 0}, "on_each_pair's_order": {"agree": 2, "disagree": 0, "too_close_to_tell": 1}, "mean_difference": -0.0333, "mean_absolute_difference_as_percent_of_the_mean_size": 5.5, "mean_absolute_difference_in_changes_between_members_as_percent_of_their_mean_size": 50.0}}}]}